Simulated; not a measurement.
{"property": "nucleation of a metal on a surface: a small cluster, flat against heaped", "metal": "Mg", "atoms": 2, "substrate": "graphene", "series": ["Mg clusters on graphene, by the number of atoms", "Clusters of 2 atoms on graphene, by the metal", "Clusters of 2 Mg atoms, by the substrate"], "slab": "It's one free-standing layer. Its cell has 50 atoms.", "method": "Plane-wave PAW DFT, with a dipole correction, a 4×4 k-mesh and 0.05 eV of Gaussian smearing, from which the energies are extrapolated to none. r²SCAN+rVV10 (cutoff 450 eV) chose the structures. PBEsol (420 eV) and rev-vdW-DF2 (420 eV) relaxed those again wherever they give a value, with no wider search. Each of these has its own lattice constant. In the DFT code each final energy had a search for lower electronic states with collinear spins, which doesn't try every magnetic order. There is no spin–orbit, zero-point or thermal term, and no vibrations were calculated. The free atom is in each method's lowest state, which needn't be the real atom's.", "search": "The learned potentials PET-MAD-S v1.6.0 and PET-OMat-S v1.0.0 (with D3) and a third one relaxed 350 random, grown and altered starts, and any that split or came within 4.3 Å of its periodic image was dropped. r²SCAN+rVV10 at 450 eV on a 2×2 k-mesh shifted off Γ began to relax 16 of their low structures, and went on with 8, of which 4 had the full settings. A potential also chose some of the relaxations' steps, but every structure here ends on DFT's own forces (at most 0.06 eV/Å, or 0.08 in the other relaxed methods).", "definitions": "A cluster is heaped if an atom sits on top of others, or stands over 1.2 Å above one and clearly further from the slab, so an upright one counts. Any other is called flat, and can be tilted, puckered or even three-dimensional. Either may be a saddle. One under which a bond of the slab has parted counts apart, as reacted. Reactions, alloying and defects weren't searched for. But for their difference, the energies are of the lower of flat and heaped, and a positive binding is a gain.", "known_errors": "This method missed our own marks against measurements. In r²SCAN+rVV10, dimers' binding on metals had a median error of 47% (0.09 eV; always guessing the measured median gives 34%), too strong in 6 of 14, with the right sign in 10 of 11 changes over 0.1 eV. Lone atoms' binding, nearly all on metals, had a median error of 26% (0.53 eV; always guessing the measured median gives 15%), too strong in 21 of 26, with the right sign in 48 of 62 changes over 0.1 eV. Whether the flat cluster of six is the lower gave the observed wetting in 50 of 59 pairs, and wrongly said 'wets' in 9 and 'does not wet' in 0, while guessing that metals alone are wetted gets 50. No nitride, silica or passivated face was among these. A search of twice the effort from another seed, on 25 random pairs of this sort, ended over 0.1 eV lower for 8 of 129 structures and as much higher for 1 (by at most 1.2 eV, or 11% of that one's binding against free atoms). It found 6 forms that the first hadn't, and missed 3. With a denser mesh (and a metal one layer thicker) or a wider sheet, the binding per atom of 12 clusters of four against free atoms moved by at most 0.09 eV (2%). Heaped less flat moved by at most 0.11 eV (10% of its mean size), but for one case whose new search missed the lowest heap, by 2.0 eV.", "energies_eV": {"heaped less flat, for the whole cluster (positive if flat is lower)": {"r²SCAN+rVV10": 0.04}, "binding per atom, against lone adatoms": {"r²SCAN+rVV10": 0.05, "PBEsol": 0.08, "rev-vdW-DF2": 0.03}, "binding of the last atom, against a lone adatom": {"r²SCAN+rVV10": 0.09, "PBEsol": 0.17, "rev-vdW-DF2": 0.06}, "energy per atom over the bulk metal": {"r²SCAN+rVV10": 1.63, "PBEsol": 1.57, "rev-vdW-DF2": 1.19}, "binding per atom, against free atoms": {"r²SCAN+rVV10": 0.19, "PBEsol": 0.14, "rev-vdW-DF2": 0.18}}, "agreement_on_the_sign": {"binding per atom, against lone adatoms": "too close to tell, as a value is within 0.04 eV of zero"}, "changes_of_form": ["In PBEsol the heaped cluster became flat.", "In rev-vdW-DF2 the heaped cluster became flat."], "structures_in_r²SCAN+rVV10": {"surface_cell_ang": [[12.27, 0.0], [6.14, 10.63]], "flat": {"shape": "a line", "raised_atoms": 0, "distances_between_neighbours_ang": [2.98], "each_atom's_nearest_in_the_slab_ang": ["C 2.71, C 2.72, C 2.83, C 2.84, C 2.95, C 2.95", "C 2.73, C 2.73, C 2.89, C 2.89, C 3.03, C 3.04"], "heights_over_the_clean_slab's_highest_atom_but_H_ang": [2.41, 2.46], "largest_move_of_a_slab_atom_but_H_ang": 0.06, "atoms'_Hirshfeld_moments_muB": [0.4, 0.4], "moment_of_the_cell_muB": 1.0, "work_function_eV": 3.09, "binding_within_the_cluster_lifted_off_and_frozen_eV": 0.01, "binding_of_that_frozen_cluster_to_the_slab_eV": 0.36, "distance_to_its_periodic_image_ang": 9.3, "atoms_from_its_middle_ang": ["Mg 0.75 1.29 -0.03", "Mg -0.75 -1.29 0.03"], "nearest_slab_atoms_ang": ["C 0.64 2.52 -2.44", "C 1.87 1.81 -2.44", "C -1.82 -1.74 -2.44", "C -0.59 -2.45 -2.44", "C -0.59 1.81 -2.47", "C 1.87 0.39 -2.47", "C -1.82 -0.32 -2.47", "C 0.64 -1.74 -2.47", "C -0.59 0.39 -2.50", "C 0.64 -0.32 -2.50"]}, "heaped": {"shape": "a line", "raised_atoms": 1, "distances_between_neighbours_ang": [2.97], "each_atom's_nearest_in_the_slab_ang": ["C 4.34", "C 2.50, C 2.50, C 2.50, C 2.50, C 2.50, C 2.51"], "heights_over_the_clean_slab's_highest_atom_but_H_ang": [4.24, 2.03], "largest_move_of_a_slab_atom_but_H_ang": 0.04, "atoms'_Hirshfeld_moments_muB": [-0.6, -0.4], "moment_of_the_cell_muB": -1.0, "work_function_eV": 2.64, "binding_within_the_cluster_lifted_off_and_frozen_eV": 0.0, "binding_of_that_frozen_cluster_to_the_slab_eV": 0.33, "distance_to_its_periodic_image_ang": 10.6, "atoms_from_its_middle_ang": ["Mg -0.70 0.70 1.10", "Mg 0.70 -0.70 -1.10"], "nearest_slab_atoms_ang": ["C 1.94 -1.42 -3.15", "C 1.94 0.00 -3.15", "C 0.70 -2.14 -3.15", "C 0.70 0.72 -3.17", "C -0.53 -1.42 -3.16", "C -0.53 0.00 -3.17"]}}, "lone_adatom": {"binding_against_the_free_atom_eV": {"r²SCAN+rVV10": 0.14, "PBEsol": 0.06, "rev-vdW-DF2": 0.15}, "in_r²SCAN+rVV10": {"each_atom's_nearest_in_the_slab_ang": ["C 3.87"], "heights_over_the_clean_slab's_highest_atom_but_H_ang": [3.6], "largest_move_of_a_slab_atom_but_H_ang": 0.02, "bader_charge_e": 0.06, "atoms'_Hirshfeld_moments_muB": [0.0], "moment_of_the_cell_muB": 0.0, "work_function_eV": 4.33}}, "free_atom's_unpaired_electrons": {"r²SCAN+rVV10": 0.0, "PBEsol": 0.0, "rev-vdW-DF2": 0.0}, "bulk_metal_cohesive_energy_eV": {"r²SCAN+rVV10": 1.82, "PBEsol": 1.72, "rev-vdW-DF2": 1.37}, "clean_slab_in_r²SCAN+rVV10": {"work_function_eV": 4.27}, "run_times": ["relaxations with a learned potential, and not DFT, 6 runs (51 to 52 atoms): 1 to 7 s each on one shared H100.", "search for a cluster's structures on the learned potential PET-MAD-S v1.6.0, 2 runs (51 to 52 atoms): 76 to 135 s each on 8 vCPUs (AMD EPYC).", "search for a cluster's structures on the learned potential PET-OMat-S v1.0.0, 2 runs (51 to 52 atoms): 73 to 150 s each on 8 vCPUs (AMD EPYC).", "r²SCAN+rVV10 points of a first look at a cluster, in the DFT code, 9 runs (51 to 52 atoms): 27 to 150 s each on 8 vCPUs (AMD EPYC, AMD EPYC 9755, Intel Xeon).", "r²SCAN+rVV10 points of a first look at a cluster (first steps chosen on PET-MAD-S v1.6.0, corrected to them), in the DFT code, 7 runs (52 atoms): 70 to 314 s each on 8 vCPUs (AMD EPYC, AMD EPYC 9755, Intel Xeon).", "r²SCAN+rVV10 points of a first look at a cluster (first steps chosen on PET-OMat-S v1.0.0, corrected to them), in the DFT code, 7 runs (51 to 52 atoms): 52 to 129 s each on 8 vCPUs (AMD EPYC 9755, Intel Xeon).", "r²SCAN+rVV10 points that relax a cluster (first steps chosen on PET-OMat-S v1.0.0, corrected to them), in the DFT code, 7 runs (51 to 52 atoms): 22 to 164 s each on 8 vCPUs (AMD EPYC, AMD EPYC 9755, Intel Xeon).", "r²SCAN+rVV10 points that relax a cluster (first steps chosen on PET-MAD-S v1.6.0, corrected to them), in the DFT code, 3 runs (52 atoms): 42 to 61 s each on 8 vCPUs (AMD EPYC, AMD EPYC 9755, Intel Xeon).", "r²SCAN+rVV10 points that relax a cluster, in the DFT code (52 atoms): 139 s on 8 vCPUs (Intel Xeon).", "r²SCAN+rVV10 points that relax a cluster, with the search for lower states (first steps chosen on PET-OMat-S v1.0.0, corrected to them), in the DFT code, 4 runs (51 to 52 atoms): 219 to 607 s each on 16 vCPUs (AMD EPYC 9755, Intel Xeon, Intel Xeon 6975P-C).", "r²SCAN+rVV10 points that relax a cluster, with the search for lower states (first steps chosen on PET-MAD-S v1.6.0, corrected to them), in the DFT code (52 atoms): 455 s on 16 vCPUs (Intel Xeon 6975P-C).", "r²SCAN+rVV10 points that relax a cluster, with the search for lower states, in the DFT code (52 atoms): 435 s on 16 vCPUs (Intel Xeon 6975P-C).", "PBEsol points that relax a cluster, with the search for lower states (first steps chosen on PET-OMat-S v1.0.0, corrected to them), in the DFT code, 2 runs (51 to 52 atoms): 72 to 166 s each on 16 vCPUs (AMD EPYC, AMD EPYC 9755).", "rev-vdW-DF2 points that relax a cluster, with the search for lower states (first steps chosen on PET-OMat-S v1.0.0, corrected to them), in the DFT code, 2 runs (51 to 52 atoms): 90 to 384 s each on 16 vCPUs (AMD EPYC 9755, Intel Xeon).", "r²SCAN+rVV10 single points of a cluster lifted off its slab, with the search for lower states, in the DFT code, 2 runs (2 atoms): 45 to 60 s each on 8 vCPUs (AMD EPYC 9755).", "PBEsol points that relax a cluster, with the search for lower states (first steps chosen on PET-MAD-S v1.6.0, corrected to them), in the DFT code (52 atoms): 414 s on 16 vCPUs (AMD EPYC 9755).", "rev-vdW-DF2 points that relax a cluster, with the search for lower states (first steps chosen on PET-MAD-S v1.6.0, corrected to them), in the DFT code (52 atoms): 592 s on 16 vCPUs (Intel Xeon).", "r²SCAN+rVV10 scan of a sheet's lattice constant in the DFT code (2 atoms): 6 s on 8 vCPUs (AMD EPYC).", "r²SCAN+rVV10 relaxation of a clean slab (50 atoms): 83 s on 16 vCPUs (AMD EPYC).", "test of whether clusters break a slab's bonds, on the learned potential PET-MAD-S v1.6.0 (54 atoms): 106 s on 4 vCPUs (AMD EPYC).", "test of whether clusters break a slab's bonds, on the learned potential PET-OMat-S v1.0.0 (54 atoms): 73 s on 4 vCPUs (AMD EPYC).", "drawing of a cluster's random starts, 14 runs (51 to 56 atoms): 2 to 4 s each on 4 vCPUs (AMD EPYC).", "PBEsol scan of a sheet's lattice constant in the DFT code (2 atoms): 5 s on 8 vCPUs (AMD EPYC).", "PBEsol relaxation of a clean slab, 2 runs (50 atoms): 5 to 56 s each on 16 vCPUs (AMD EPYC).", "rev-vdW-DF2 scan of a sheet's lattice constant in the DFT code (2 atoms): 8 s on 8 vCPUs (AMD EPYC).", "rev-vdW-DF2 relaxation of a clean slab, 2 runs (50 atoms): 7 to 63 s each on 16 vCPUs (AMD EPYC).", "r²SCAN+rVV10 single point of a clean slab, with the search for lower states, in the DFT code (50 atoms): 63 s on 16 vCPUs (AMD EPYC).", "r²SCAN+rVV10 states of a free atom in the DFT code (1 atoms): 36 s on 8 vCPUs (AMD EPYC).", "r²SCAN+rVV10 relaxation of a bulk metal in the DFT code (2 atoms): 15 s on 8 vCPUs (AMD EPYC).", "PBEsol single point of a clean slab, with the search for lower states, in the DFT code (50 atoms): 43 s on 16 vCPUs (AMD EPYC).", "PBEsol states of a free atom in the DFT code (1 atoms): 6 s on 8 vCPUs (AMD EPYC).", "PBEsol relaxation of a bulk metal in the DFT code (2 atoms): 7 s on 8 vCPUs (AMD EPYC).", "rev-vdW-DF2 single point of a clean slab, with the search for lower states, in the DFT code (50 atoms): 51 s on 16 vCPUs (AMD EPYC).", "rev-vdW-DF2 states of a free atom in the DFT code (1 atoms): 15 s on 8 vCPUs (AMD EPYC).", "rev-vdW-DF2 relaxation of a bulk metal in the DFT code (2 atoms): 13 s on 8 vCPUs (AMD EPYC)."]}